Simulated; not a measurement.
{"series": "Selective deposition: each precursor on a layer of SiMe₂(NMe₂)₂ [bis(dimethylamino)dimethylsilane] on Cu₂O(100) with 5.6 bridging OH per nm² (a model of copper's native oxide)", "what_changes": "the precursor", "about": "These values are gathered from the members' own records, and the series may have further members that aren't given here. A pair of members is compared in the methods that have both. The methods disagree on it if two put it in opposite orders, each by more than any stated margin, and it's otherwise too close to tell if one is within that margin. Signs are counted likewise. A percentage is null where the mean size is within the margin. Agreement between methods doesn't show that they're right.", "quantities": [{"quantity": "the whole precursor's adsorption energy on the full layer, in eV", "methods_and_checks": ["Plane-wave PAW DFT on slabs in the DFT code. Learned potentials proposed the structures, r²SCAN+rVV10 converged them, and any other method is a single point on those. Energies have no zero-point terms. Each member has the fastest of its searched reactions, by transition-state theory at 250 °C and 10 Pa, so the sort can change along the series. A product can fall back until its by-product leaves, or until a further step uses it up, which is assumed to take a second. An H atom that splits off an arriving molecule on a metal is assumed not to return. The layer is one packing in a small periodic cell, on an ideal slab, and a missing molecule repeats in every cell. A real layer has a range of gaps, and boundaries and dirt, and can spread aside to make room. A co-reactant can also change it, as by hydrolysing a silane's remaining ligands. So these numbers don't say whether a real film grows. No barrier in a layer has been checked against a measurement. Forty cases on layers were searched again, from another seed and with twice the effort. In r²SCAN+rVV10, 76 bound states moved by 0.06 eV on average (5% of the binding), and three were lower by 0.2 to 0.9 eV. 126 reactions' tops moved by 0.15 eV (13% of their mean distance from the gas's level): 12 were lower by 0.2 to 1.3 eV, and 14 higher by 0.2 to 1.0. So the fastest rate at 250 °C moved over a hundredfold on 17 of 75 faces. Both searches share their potentials and their rules for sites, and can miss the same path. These are calculated steps on ideal slabs, and no forecast of whether or where a film grows, even where the methods agree. A rule that we built on such steps called 22 of 50 published cases of selective deposition rightly (44%), where always saying “no selectivity” gets 25."], "members": [{"member": "Hf(NMe₂)₄ [tetrakis(dimethylamido)hafnium]", "r²SCAN+rVV10": -1.03, "rev-vdW-DF2": -0.74, "optB88-vdW": -1.13, "HSE06-D3(BJ)": -1.01}, {"member": "HfCl₄ [hafnium tetrachloride]", "r²SCAN+rVV10": -1.78, "rev-vdW-DF2": -1.21, "optB88-vdW": -1.44, "HSE06-D3(BJ)": -1.69}, {"member": "MoCl₅ [molybdenum pentachloride]", "r²SCAN+rVV10": -2.51, "rev-vdW-DF2": -1.51, "optB88-vdW": -1.8, "HSE06-D3(BJ)": -2.14}, {"member": "Ru(EtCp)₂ [bis(ethylcyclopentadienyl)ruthenium]", "r²SCAN+rVV10": -0.86, "rev-vdW-DF2": -0.69, "optB88-vdW": -1.01, "HSE06-D3(BJ)": -0.93}, {"member": "Ru(tmm)(CO)₃ [tricarbonyl(trimethylenemethane)ruthenium]", "r²SCAN+rVV10": -0.71, "rev-vdW-DF2": -0.5, "optB88-vdW": -0.76, "HSE06-D3(BJ)": -0.71}], "agreement": {"margin": 0.1, "all methods": {"on_each_member's_sign": {"agree": 5, "disagree": 0}, "on_each_pair's_order": {"agree": 9, "disagree": 0, "too_close_to_tell": 1}}, "rev-vdW-DF2 against r²SCAN+rVV10": {"on_each_member's_sign": {"agree": 5, "disagree": 0}, "on_each_pair's_order": {"agree": 9, "disagree": 0, "too_close_to_tell": 1}, "mean_difference": 0.448, "mean_absolute_difference_as_percent_of_the_mean_size": 32.5, "mean_absolute_difference_in_changes_between_members_as_percent_of_their_mean_size": 44.7}, "optB88-vdW against r²SCAN+rVV10": {"on_each_member's_sign": {"agree": 5, "disagree": 0}, "on_each_pair's_order": {"agree": 10, "disagree": 0}, "mean_difference": 0.15, "mean_absolute_difference_as_percent_of_the_mean_size": 19.6, "mean_absolute_difference_in_changes_between_members_as_percent_of_their_mean_size": 47.8}, "HSE06-D3(BJ) against r²SCAN+rVV10": {"on_each_member's_sign": {"agree": 5, "disagree": 0}, "on_each_pair's_order": {"agree": 9, "disagree": 0, "too_close_to_tell": 1}, "mean_difference": 0.082, "mean_absolute_difference_as_percent_of_the_mean_size": 8.0, "mean_absolute_difference_in_changes_between_members_as_percent_of_their_mean_size": 21.5}}}, {"quantity": "the energy of the fastest reaction's top on the full layer, from the reactants, in eV", "methods_and_checks": ["Plane-wave PAW DFT on slabs in the DFT code. Learned potentials proposed the structures, r²SCAN+rVV10 converged them, and any other method is a single point on those. Energies have no zero-point terms. Each member has the fastest of its searched reactions, by transition-state theory at 250 °C and 10 Pa, so the sort can change along the series. A product can fall back until its by-product leaves, or until a further step uses it up, which is assumed to take a second. An H atom that splits off an arriving molecule on a metal is assumed not to return. The layer is one packing in a small periodic cell, on an ideal slab, and a missing molecule repeats in every cell. A real layer has a range of gaps, and boundaries and dirt, and can spread aside to make room. A co-reactant can also change it, as by hydrolysing a silane's remaining ligands. So these numbers don't say whether a real film grows. No barrier in a layer has been checked against a measurement. Forty cases on layers were searched again, from another seed and with twice the effort. In r²SCAN+rVV10, 76 bound states moved by 0.06 eV on average (5% of the binding), and three were lower by 0.2 to 0.9 eV. 126 reactions' tops moved by 0.15 eV (13% of their mean distance from the gas's level): 12 were lower by 0.2 to 1.3 eV, and 14 higher by 0.2 to 1.0. So the fastest rate at 250 °C moved over a hundredfold on 17 of 75 faces. Both searches share their potentials and their rules for sites, and can miss the same path. These are calculated steps on ideal slabs, and no forecast of whether or where a film grows, even where the methods agree. A rule that we built on such steps called 22 of 50 published cases of selective deposition rightly (44%), where always saying “no selectivity” gets 25."], "members": [{"member": "Hf(NMe₂)₄ [tetrakis(dimethylamido)hafnium]", "note": "O–H* + Hf(NMe₂)₄ → O–Hf(NMe₂)₃* + HNMe₂.", "r²SCAN+rVV10": -0.64, "rev-vdW-DF2": -0.12, "optB88-vdW": -0.55, "HSE06-D3(BJ)": -0.48}, {"member": "HfCl₄ [hafnium tetrachloride]", "note": "O–H* + HfCl₄ → O–HfCl₃* + HCl.", "r²SCAN+rVV10": -0.62, "rev-vdW-DF2": -0.16, "optB88-vdW": -0.38, "HSE06-D3(BJ)": -0.57}, {"member": "MoCl₅ [molybdenum pentachloride]", "note": "O–H* + MoCl₅ → O–MoCl₄* + HCl.", "r²SCAN+rVV10": -1.69, "rev-vdW-DF2": -0.81, "optB88-vdW": -1.06, "HSE06-D3(BJ)": -1.24}, {"member": "Ru(EtCp)₂ [bis(ethylcyclopentadienyl)ruthenium]", "note": "Ru(EtCp)₂ → C₁₄H₁₇Ru* + H*, by C–H scission, and then H₂O leaves to the gas.", "r²SCAN+rVV10": 0.71, "rev-vdW-DF2": 0.93, "optB88-vdW": 0.62, "HSE06-D3(BJ)": 0.74}, {"member": "Ru(tmm)(CO)₃ [tricarbonyl(trimethylenemethane)ruthenium]", "note": "Ru(tmm)(CO)₃ → Ru(tmm)(CO)₂* + CO.", "r²SCAN+rVV10": 0.91, "rev-vdW-DF2": 1.37, "optB88-vdW": 1.05, "HSE06-D3(BJ)": 1.33}], "agreement": {"margin": 0.1, "all methods": {"on_each_member's_sign": {"agree": 5, "disagree": 0}, "on_each_pair's_order": {"agree": 9, "disagree": 0, "too_close_to_tell": 1}}, "rev-vdW-DF2 against r²SCAN+rVV10": {"on_each_member's_sign": {"agree": 5, "disagree": 0}, "on_each_pair's_order": {"agree": 9, "disagree": 0, "too_close_to_tell": 1}, "mean_difference": 0.508, "mean_absolute_difference_as_percent_of_the_mean_size": 55.6, "mean_absolute_difference_in_changes_between_members_as_percent_of_their_mean_size": 21.1}, "optB88-vdW against r²SCAN+rVV10": {"on_each_member's_sign": {"agree": 5, "disagree": 0}, "on_each_pair's_order": {"agree": 9, "disagree": 0, "too_close_to_tell": 1}, "mean_difference": 0.202, "mean_absolute_difference_as_percent_of_the_mean_size": 26.0, "mean_absolute_difference_in_changes_between_members_as_percent_of_their_mean_size": 24.3}, "HSE06-D3(BJ) against r²SCAN+rVV10": {"on_each_member's_sign": {"agree": 5, "disagree": 0}, "on_each_pair's_order": {"agree": 9, "disagree": 0, "too_close_to_tell": 1}, "mean_difference": 0.222, "mean_absolute_difference_as_percent_of_the_mean_size": 24.3, "mean_absolute_difference_in_changes_between_members_as_percent_of_their_mean_size": 18.5}}}, {"quantity": "the whole precursor's adsorption energy on the layer with one molecule missing, in eV", "methods_and_checks": ["Plane-wave PAW DFT on slabs in the DFT code. Learned potentials proposed the structures, r²SCAN+rVV10 converged them, and any other method is a single point on those. Energies have no zero-point terms. Each member has the fastest of its searched reactions, by transition-state theory at 250 °C and 10 Pa, so the sort can change along the series. A product can fall back until its by-product leaves, or until a further step uses it up, which is assumed to take a second. An H atom that splits off an arriving molecule on a metal is assumed not to return. The layer is one packing in a small periodic cell, on an ideal slab, and a missing molecule repeats in every cell. A real layer has a range of gaps, and boundaries and dirt, and can spread aside to make room. A co-reactant can also change it, as by hydrolysing a silane's remaining ligands. So these numbers don't say whether a real film grows. No barrier in a layer has been checked against a measurement. Forty cases on layers were searched again, from another seed and with twice the effort. In r²SCAN+rVV10, 76 bound states moved by 0.06 eV on average (5% of the binding), and three were lower by 0.2 to 0.9 eV. 126 reactions' tops moved by 0.15 eV (13% of their mean distance from the gas's level): 12 were lower by 0.2 to 1.3 eV, and 14 higher by 0.2 to 1.0. So the fastest rate at 250 °C moved over a hundredfold on 17 of 75 faces. Both searches share their potentials and their rules for sites, and can miss the same path. These are calculated steps on ideal slabs, and no forecast of whether or where a film grows, even where the methods agree. A rule that we built on such steps called 22 of 50 published cases of selective deposition rightly (44%), where always saying “no selectivity” gets 25."], "members": [{"member": "Hf(NMe₂)₄ [tetrakis(dimethylamido)hafnium]", "r²SCAN+rVV10": -1.55, "rev-vdW-DF2": -1.21, "optB88-vdW": -1.6, "HSE06-D3(BJ)": -1.64}, {"member": "HfCl₄ [hafnium tetrachloride]", "r²SCAN+rVV10": -1.91, "rev-vdW-DF2": -1.43, "optB88-vdW": -1.66, "HSE06-D3(BJ)": -2.01}, {"member": "MoCl₅ [molybdenum pentachloride]", "r²SCAN+rVV10": -2.98, "rev-vdW-DF2": -2.18, "optB88-vdW": -2.48, "HSE06-D3(BJ)": -2.88}, {"member": "Ru(EtCp)₂ [bis(ethylcyclopentadienyl)ruthenium]", "r²SCAN+rVV10": -1.28, "rev-vdW-DF2": -1.05, "optB88-vdW": -1.44, "HSE06-D3(BJ)": -1.44}, {"member": "Ru(tmm)(CO)₃ [tricarbonyl(trimethylenemethane)ruthenium]", "r²SCAN+rVV10": -0.78, "rev-vdW-DF2": -0.57, "optB88-vdW": -0.82, "HSE06-D3(BJ)": -0.78}], "agreement": {"margin": 0.1, "all methods": {"on_each_member's_sign": {"agree": 5, "disagree": 0}, "on_each_pair's_order": {"agree": 9, "disagree": 0, "too_close_to_tell": 1}}, "rev-vdW-DF2 against r²SCAN+rVV10": {"on_each_member's_sign": {"agree": 5, "disagree": 0}, "on_each_pair's_order": {"agree": 10, "disagree": 0}, "mean_difference": 0.412, "mean_absolute_difference_as_percent_of_the_mean_size": 24.2, "mean_absolute_difference_in_changes_between_members_as_percent_of_their_mean_size": 28.4}, "optB88-vdW against r²SCAN+rVV10": {"on_each_member's_sign": {"agree": 5, "disagree": 0}, "on_each_pair's_order": {"agree": 9, "disagree": 0, "too_close_to_tell": 1}, "mean_difference": 0.1, "mean_absolute_difference_as_percent_of_the_mean_size": 11.8, "mean_absolute_difference_in_changes_between_members_as_percent_of_their_mean_size": 32.2}, "HSE06-D3(BJ) against r²SCAN+rVV10": {"on_each_member's_sign": {"agree": 5, "disagree": 0}, "on_each_pair's_order": {"agree": 10, "disagree": 0}, "mean_difference": -0.05, "mean_absolute_difference_as_percent_of_the_mean_size": 5.3, "mean_absolute_difference_in_changes_between_members_as_percent_of_their_mean_size": 12.3}}}, {"quantity": "the energy of the fastest reaction's top on the layer with one molecule missing, from the reactants, in eV", "methods_and_checks": ["Plane-wave PAW DFT on slabs in the DFT code. Learned potentials proposed the structures, r²SCAN+rVV10 converged them, and any other method is a single point on those. Energies have no zero-point terms. Each member has the fastest of its searched reactions, by transition-state theory at 250 °C and 10 Pa, so the sort can change along the series. A product can fall back until its by-product leaves, or until a further step uses it up, which is assumed to take a second. An H atom that splits off an arriving molecule on a metal is assumed not to return. The layer is one packing in a small periodic cell, on an ideal slab, and a missing molecule repeats in every cell. A real layer has a range of gaps, and boundaries and dirt, and can spread aside to make room. A co-reactant can also change it, as by hydrolysing a silane's remaining ligands. So these numbers don't say whether a real film grows. No barrier in a layer has been checked against a measurement. Forty cases on layers were searched again, from another seed and with twice the effort. In r²SCAN+rVV10, 76 bound states moved by 0.06 eV on average (5% of the binding), and three were lower by 0.2 to 0.9 eV. 126 reactions' tops moved by 0.15 eV (13% of their mean distance from the gas's level): 12 were lower by 0.2 to 1.3 eV, and 14 higher by 0.2 to 1.0. So the fastest rate at 250 °C moved over a hundredfold on 17 of 75 faces. Both searches share their potentials and their rules for sites, and can miss the same path. These are calculated steps on ideal slabs, and no forecast of whether or where a film grows, even where the methods agree. A rule that we built on such steps called 22 of 50 published cases of selective deposition rightly (44%), where always saying “no selectivity” gets 25."], "members": [{"member": "Hf(NMe₂)₄ [tetrakis(dimethylamido)hafnium]", "note": "O–H* + Hf(NMe₂)₄ → O–Hf(NMe₂)₃* + HNMe₂.", "r²SCAN+rVV10": -1.51, "rev-vdW-DF2": -1.12, "optB88-vdW": -1.49, "HSE06-D3(BJ)": -1.54}, {"member": "HfCl₄ [hafnium tetrachloride]", "note": "O–H* + HfCl₄ → O–HfCl₃* + HCl. Its top is a constrained structure, and no saddle. The path was still rising at its top, so the true one may be higher, unless that rise was only the springs' strain.", "r²SCAN+rVV10": -1.25, "rev-vdW-DF2": -0.83, "optB88-vdW": -1.02, "HSE06-D3(BJ)": -1.27}, {"member": "MoCl₅ [molybdenum pentachloride]", "note": "O–H* + MoCl₅ → O–MoCl₄* + HCl.", "r²SCAN+rVV10": -2.45, "rev-vdW-DF2": -1.67, "optB88-vdW": -1.95, "HSE06-D3(BJ)": -2.3}, {"member": "Ru(EtCp)₂ [bis(ethylcyclopentadienyl)ruthenium]", "note": "Ru(EtCp)₂ → C₁₄H₁₇Ru* + H*, by C–H scission, and then H₂O leaves to the gas.", "r²SCAN+rVV10": 0.32, "rev-vdW-DF2": 0.55, "optB88-vdW": 0.32, "HSE06-D3(BJ)": 0.38}, {"member": "Ru(tmm)(CO)₃ [tricarbonyl(trimethylenemethane)ruthenium]", "note": "Ru(tmm)(CO)₃ → Ru(tmm)(CO)₂* + CO.", "r²SCAN+rVV10": 0.46, "rev-vdW-DF2": 0.75, "optB88-vdW": 0.46, "HSE06-D3(BJ)": 0.77}], "agreement": {"margin": 0.1, "all methods": {"on_each_member's_sign": {"agree": 5, "disagree": 0}, "on_each_pair's_order": {"agree": 10, "disagree": 0}}, "rev-vdW-DF2 against r²SCAN+rVV10": {"on_each_member's_sign": {"agree": 5, "disagree": 0}, "on_each_pair's_order": {"agree": 10, "disagree": 0}, "mean_difference": 0.422, "mean_absolute_difference_as_percent_of_the_mean_size": 35.2, "mean_absolute_difference_in_changes_between_members_as_percent_of_their_mean_size": 16.1}, "optB88-vdW against r²SCAN+rVV10": {"on_each_member's_sign": {"agree": 5, "disagree": 0}, "on_each_pair's_order": {"agree": 10, "disagree": 0}, "mean_difference": 0.15, "mean_absolute_difference_as_percent_of_the_mean_size": 12.5, "mean_absolute_difference_in_changes_between_members_as_percent_of_their_mean_size": 16.1}, "HSE06-D3(BJ) against r²SCAN+rVV10": {"on_each_member's_sign": {"agree": 5, "disagree": 0}, "on_each_pair's_order": {"agree": 10, "disagree": 0}, "mean_difference": 0.094, "mean_absolute_difference_as_percent_of_the_mean_size": 9.5, "mean_absolute_difference_in_changes_between_members_as_percent_of_their_mean_size": 11.1}}}]}